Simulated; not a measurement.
{"formula": "Sc4Co3Pt", "space_group": "R-3m", "property": "orbital make-up of the electronic states", "method": {"name": "r²SCAN, with Löwdin's projections of the states", "program": "our DFT code", "known_error": "In our tests on 61 crystals, our DFT code and VASP agreed within 0.05 eV on a centre and 1 point on a share nine times in ten, but another choice of orbitals often changes a share by 10 to 60% of itself, and typically moves a centre by 0.1 eV, or by 0.3 for an early metal's d and 0.7 for a metal's p."}, "notes": ["Our DFT code projects the states on free atoms' orbitals, made orthogonal by Löwdin's method, and our own script averages over energy, so counts and shares are approximate.", "A shell's centre is the mean energy of the middle 80% of its filled states, over all its element's atoms, and its marks are the means around their 10% and 90% points. Its count includes its share of the bonds, so a formally empty shell has one too.", "Energies are from the Fermi level, and states are counted down to −12 eV, or −17 for Sc 3d. A shell may have gaps between its marks, so its centre is a mean and needn't be a level. Weight in a distant band can pull a mark far out, and the centre too.", "Densities of states are of both spins, and are converged to about 5%, except beside narrow peaks and in dips. Those at the Fermi level are averaged over about 0.1 eV, so beside a steep edge they take in its tail.", "The rest of the states lies in shells that aren't named, such as most elements' outer s, or in no orbital, as between the atoms. Most metals' empty p shells aren't projected on, so their neighbours' counts and shares take in part of that weight.", "The d shell of Sc is wide enough to take in part of the neighbours' states, so its weight in the filled states and at the Fermi level can be too high.", "These states are calculated without spin–orbit coupling, which would split Pt 5d.", "The remaining notes are on the crystal's structure and ground state.", "r²SCAN can give a metal moments that are too large, or that the real one lacks, and can choose the wrong order."], "caution": "The crystal's structure or ground state is in some doubt; see the notes after the results.", "structure": {"cell": {"a": 4.505, "c": 22.057}, "sites": [["Sc", "6c", 0, 0, 0.122], ["Sc", "6c", 0, 0, 0.3721], ["Co", "3a", 0, 0, 0], ["Co", "6c", 0, 0, 0.2497], ["Pt", "3b", 0, 0, 0.5]], "relaxed_in": "r²SCAN", "starting_structure": "a guess, made by putting other elements into another crystal's structure, and relaxing or resizing it with learned potentials"}, "values": {"filled_shells": {"Sc 3d": {"electrons_per_atom": 1.9, "centre_eV": -1.97, "lower_mark_eV": -4.2, "upper_mark_eV": -0.5}, "Co 3d": {"electrons_per_atom": 7.9, "centre_eV": -1.78, "lower_mark_eV": -3.0, "upper_mark_eV": -0.9}, "Pt 5d": {"electrons_per_atom": 8.9, "centre_eV": -3.98, "lower_mark_eV": -4.6, "upper_mark_eV": -2.6}}, "states_at_the_fermi_level_per_eV_per_atom": 0.35, "mean_states_per_eV_per_atom_in_ranges_from_the_fermi_level": {"−1.5 to 0 eV": 1.17, "−0.3 to 0 eV": 0.38, "0 to 0.3 eV": 0.33, "0 to 1.5 eV": 0.51}, "shares_at_the_fermi_level_percent": {"Sc 3d": 45, "Co 3d": 14, "Pt 5d": 2, "the rest": 39}, "states_at_the_fermi_level_per_eV_per_atom_of_its_element": {"Sc 3d": 0.31, "Co 3d": 0.13, "Pt 5d": 0.062}}, "ground_state": {"method": "r²SCAN", "program": "our DFT code", "energy_above_hull_meV_per_atom": 0, "magnetic_order": "ferromagnetic"}, "notes_on_the_results": {"notes": ["Within 1.5 eV of the Fermi level the density of states, per eV and atom and averaged over about 0.1 eV, is highest (2.01) at −0.85 eV. It stays above half of that from −2.53 to −0.63 eV, which reaches beyond those 1.5 eV. Within 1.5 eV of the Fermi level it is lowest (0.27) at +0.55 eV.", "The remaining notes are on the crystal's structure and ground state.", "Learned potentials relaxed some other structures of this formula and put them higher, and DFT didn't calculate them, so one may still be lower."]}, "run_times": {"this_property": ["Our DFT code, r²SCAN single point with density of states (8 atoms, 9×9×9 k-mesh, 17×17×17 k-mesh for the density of states, spin-polarised): 56 s on 16 vCPUs (AMD EPYC)."]}}